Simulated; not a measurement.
{"series": "Substitutional Ir at the 1/2⟨111⟩ screw dislocation in bcc elements", "what_changes": "the host", "about": "These values are gathered from the members' own records, and the series may have further members that aren't given here. A pair of members is compared in the methods that have both. The methods disagree on it if two put it in opposite orders, each by more than any stated margin, and it's otherwise too close to tell if one is within that margin. Signs are counted likewise. A percentage is null where the mean size is within the margin. Agreement between methods doesn't show that they're right.", "quantities": [{"quantity": "the binding energy at the best place found, in eV (positive for attraction)", "methods_and_checks": ["Plane-wave PAW DFT, on periodic arrays of dislocations 1 to 4 nm apart. PBEsol relaxed the structures, or RPBE those of Fe, Co and Ni, and the other methods are single points. This kind of calculation narrowly missed its check against measurements. r²SCAN gave 9 of 13 bindings within a factor of 1.5 (median error 18%), while H in Al, N in Fe, O in Ta and Ag in Al were 36 to 70% too weak. Differences between like cases had 13 of 16 signs right, but a median error of 53%, where 50% was allowed. That covers only the hosts Al, Fe, Ni, Cu, Ag, Ta and W."], "members": [{"member": "Nb", "note": "Its record lists doubts.", "PBEsol": -0.09, "r²SCAN": -0.07, "RPBE": -0.06}, {"member": "Mo", "PBEsol": 0.83, "r²SCAN": 0.78, "RPBE": 0.78}, {"member": "Ta", "note": "Its record lists doubts.", "PBEsol": -0.08, "r²SCAN": -0.07, "RPBE": -0.05}, {"member": "W", "PBEsol": 1.11, "r²SCAN": 1.08, "RPBE": 1.05}], "agreement": {"margin": 0.03, "all methods": {"on_each_member's_sign": {"agree": 4, "disagree": 0}, "on_each_pair's_order": {"agree": 5, "disagree": 0, "too_close_to_tell": 1}}, "r²SCAN against PBEsol": {"on_each_member's_sign": {"agree": 4, "disagree": 0}, "on_each_pair's_order": {"agree": 5, "disagree": 0, "too_close_to_tell": 1}, "mean_difference": -0.0125, "mean_absolute_difference_as_percent_of_the_mean_size": 5.2, "mean_absolute_difference_in_changes_between_members_as_percent_of_their_mean_size": 5.5}, "RPBE against PBEsol": {"on_each_member's_sign": {"agree": 4, "disagree": 0}, "on_each_pair's_order": {"agree": 5, "disagree": 0, "too_close_to_tell": 1}, "mean_difference": -0.0125, "mean_absolute_difference_as_percent_of_the_mean_size": 8.1, "mean_absolute_difference_in_changes_between_members_as_percent_of_their_mean_size": 7.8}}}]}